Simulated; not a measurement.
{"formula": "Rb2PbSi2O7", "space_group": "C2/c", "property": "effective masses", "method": {"name": "r²SCAN without spin–orbit coupling or phonons, as the bare bands' conductivity masses, averaged over each edge's carriers at 300 K", "program": "The DFT code and BoltzTraP2 26.3.1", "known_error": "In our tests against HSE06 with spin–orbit coupling, r²SCAN's mean masses were 8% off for the electrons of 12 semiconductors and 13% off for the holes of nine, which were mostly too light."}, "notes": ["A carrier's mass is the harmonic mean over directions.", "The distance to the next band is the least at one k-point, among the states within 0.1 eV of the edge.", "Spin–orbit coupling on its heavy atoms can change the masses markedly.", "The remaining notes are on the crystal's structure and ground state.", "The gap in r²SCAN is typically 20 to 30% too narrow, by our tests."], "values": {"electron_mass_mₑ": 0.79, "electron_masses_by_direction_mₑ": {"at 7° from a": 0.59, "along b": 0.9, "at 7° from the normal to the ab plane": 1.0}, "electron_density_of_states_mass_mₑ": 0.77, "effective_density_of_conduction_states_at_300_K_per_cm3": 1.7e+19, "conduction_bottom_at": "Γ", "distance_to_the_next_conduction_band_eV": 0.2, "hole_mass_mₑ": 2.5, "hole_masses_by_direction_mₑ": {"along a": 1.5, "along b": 2.1, "normal to the ab plane": 19}, "hole_density_of_states_mass_mₑ": 3.3, "effective_density_of_valence_states_at_300_K_per_cm3": 1.5e+20, "valence_top_at": "Γ", "distance_to_the_next_valence_band_eV": 0.0}, "structure": {"cell": {"a": 9.806, "b": 5.598, "c": 13.123, "beta": 105.83}, "sites": [["Rb", "8f", 0.153, 0.2104, 0.6788], ["Pb", "4c", 0.25, 0.25, 0], ["Si", "8f", 0.0331, 0.2764, 0.3748], ["O", "4e", 0, 0.1851, 0.25], ["O", "8f", 0.1131, 0.4663, 0.8782], ["O", "8f", 0.1254, 0.0703, 0.4462], ["O", "8f", 0.1243, 0.3129, 0.1083]], "relaxed_in": "r²SCAN", "starting_structure": "a guess, made by putting other elements into another crystal's structure, and relaxing or resizing it with learned potentials"}, "ground_state": {"method": "r²SCAN", "program": "dft", "energy_above_hull_meV_per_atom": 9, "magnetic_order": "none"}, "run_times": {"this_property": ["r²SCAN single point with band energies, 5 runs (24 atoms, 32 k-points): from 11 s (bands at 53 k-points) to 34 s (bands at 174 k-points) on 16 vCPUs (Intel Xeon), summing to 1.8 min.", "r²SCAN single point with band energies (24 atoms, 32 k-points, bands at 12 k-points): 20 s on 4 vCPUs (Intel Xeon).", "BoltzTraP2, band interpolation and Boltzmann transport (24 atoms, 9 bands, 380 irreducible k-points): 22 s on 4 vCPUs (Intel Xeon).", "Together these used 32 vCPU-minutes."]}}